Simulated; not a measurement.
{"series": "Co clusters on hydroxylated monoclinic HfO₂(-111), with 2.3 terminal OH and 2.3 bridging OH per nm²", "what_changes": "the number of atoms", "about": "These values are gathered from the members' own records, and the series may have further members that aren't given here. A pair of members is compared in the methods that have both. The methods disagree on it if two put it in opposite orders, each by more than any stated margin, and it's otherwise too close to tell if one is within that margin. Signs are counted likewise. A percentage is null where the mean size is within the margin. Agreement between methods doesn't show that they're right.", "quantities": [{"quantity": "binding of the last atom, against a lone adatom, in eV", "methods_and_checks": ["Slab DFT in our DFT code, on the lowest flat and heaped clusters that a search with learned potentials and DFT found. Each semilocal method relaxed those, and any hybrid's or VASP's values are single points. A positive binding is a gain. One that breaks or much stretches a bond of the slab counts as reacted, and is used only where no other was found, or where most clusters react. A cluster is heaped if an atom sits on top of others, or stands over 1.2 Å above one and clearly further from the slab, so an upright one counts. Any other is called flat, and can be tilted, puckered or even three-dimensional. Either may be a saddle. This method missed our own marks against measurements. In r²SCAN+rVV10, dimers' binding on metals had a median error of 47% (0.09 eV; always guessing the measured median gives 34%), too strong in 6 of 14, with the right sign in 10 of 11 changes over 0.1 eV. Lone atoms' binding, nearly all on metals, had a median error of 26% (0.53 eV; always guessing the measured median gives 15%), too strong in 21 of 26, with the right sign in 48 of 62 changes over 0.1 eV. Whether the flat cluster of six is the lower gave the observed wetting in 50 of 59 pairs, and wrongly said 'wets' in 9 and 'does not wet' in 0, while guessing that metals alone are wetted gets 50. No nitride, silica or passivated face was among these. The search can miss a form's lowest cluster, and the slab, its mesh or a sheet's cell can be too small. A search of twice the effort from another seed, on 25 random pairs whose surface mostly stays intact, ended over 0.1 eV lower for 8 of 129 structures and as much higher for 1 (by at most 1.2 eV, or 11% of that one's binding against free atoms). It found 6 forms that the first hadn't, and missed 3. With a denser mesh (and a metal one layer thicker) or a wider sheet, the binding per atom of 12 clusters of four against free atoms moved by at most 0.09 eV (2%). Heaped less flat moved by at most 0.11 eV (10% of its mean size), but for one case whose new search missed the lowest heap, by 2.0 eV."], "members": [{"member": "2 atoms", "r²SCAN+rVV10": 1.17, "PBEsol": 0.53, "rev-vdW-DF2": 0.55, "HSE06+D3(BJ)": 1.44}, {"member": "3 atoms", "note": "A reacted structure lies 0.6 eV lower in r²SCAN+rVV10. Its own record lists doubts.", "r²SCAN+rVV10": 1.18, "PBEsol": 1.3, "rev-vdW-DF2": 1.34}, {"member": "4 atoms", "note": "Its own record lists doubts.", "r²SCAN+rVV10": 1.19, "PBEsol": 1.21, "rev-vdW-DF2": 1.13}, {"member": "5 atoms", "note": "Its own record lists doubts.", "r²SCAN+rVV10": 1.31, "PBEsol": 1.51, "rev-vdW-DF2": 1.19}, {"member": "6 atoms", "note": "A reacted structure lies 0.8 eV lower in r²SCAN+rVV10. Its own record lists doubts.", "r²SCAN+rVV10": 1.1, "PBEsol": 1.0, "rev-vdW-DF2": 1.18}], "agreement": {"margin": 0.05, "all methods": {"on_each_member's_sign": {"agree": 5, "disagree": 0}, "on_each_pair's_order": {"agree": 3, "disagree": 2, "too_close_to_tell": 5}}, "PBEsol against r²SCAN+rVV10": {"on_each_member's_sign": {"agree": 5, "disagree": 0}, "on_each_pair's_order": {"agree": 6, "disagree": 1, "too_close_to_tell": 3}, "mean_difference": -0.08, "mean_absolute_difference_as_percent_of_the_mean_size": 18.2, "mean_absolute_difference_in_changes_between_members_as_percent_of_their_mean_size": 431.8}, "rev-vdW-DF2 against r²SCAN+rVV10": {"on_each_member's_sign": {"agree": 5, "disagree": 0}, "on_each_pair's_order": {"agree": 3, "disagree": 2, "too_close_to_tell": 5}, "mean_difference": -0.112, "mean_absolute_difference_as_percent_of_the_mean_size": 17.5, "mean_absolute_difference_in_changes_between_members_as_percent_of_their_mean_size": 400.0}}}, {"quantity": "energy per atom over the bulk metal, in eV", "methods_and_checks": ["Slab DFT in our DFT code, on the lowest flat and heaped clusters that a search with learned potentials and DFT found. Each semilocal method relaxed those, and any hybrid's or VASP's values are single points. A positive binding is a gain. One that breaks or much stretches a bond of the slab counts as reacted, and is used only where no other was found, or where most clusters react. A cluster is heaped if an atom sits on top of others, or stands over 1.2 Å above one and clearly further from the slab, so an upright one counts. Any other is called flat, and can be tilted, puckered or even three-dimensional. Either may be a saddle. This method missed our own marks against measurements. In r²SCAN+rVV10, dimers' binding on metals had a median error of 47% (0.09 eV; always guessing the measured median gives 34%), too strong in 6 of 14, with the right sign in 10 of 11 changes over 0.1 eV. Lone atoms' binding, nearly all on metals, had a median error of 26% (0.53 eV; always guessing the measured median gives 15%), too strong in 21 of 26, with the right sign in 48 of 62 changes over 0.1 eV. Whether the flat cluster of six is the lower gave the observed wetting in 50 of 59 pairs, and wrongly said 'wets' in 9 and 'does not wet' in 0, while guessing that metals alone are wetted gets 50. No nitride, silica or passivated face was among these. The search can miss a form's lowest cluster, and the slab, its mesh or a sheet's cell can be too small. A search of twice the effort from another seed, on 25 random pairs whose surface mostly stays intact, ended over 0.1 eV lower for 8 of 129 structures and as much higher for 1 (by at most 1.2 eV, or 11% of that one's binding against free atoms). It found 6 forms that the first hadn't, and missed 3. With a denser mesh (and a metal one layer thicker) or a wider sheet, the binding per atom of 12 clusters of four against free atoms moved by at most 0.09 eV (2%). Heaped less flat moved by at most 0.11 eV (10% of its mean size), but for one case whose new search missed the lowest heap, by 2.0 eV."], "members": [{"member": "2 atoms", "r²SCAN+rVV10": 2.21, "PBEsol": 2.68, "rev-vdW-DF2": 2.49}, {"member": "3 atoms", "note": "A reacted structure lies 0.6 eV lower in r²SCAN+rVV10. Its own record lists doubts.", "r²SCAN+rVV10": 2.01, "PBEsol": 2.34, "rev-vdW-DF2": 2.13}, {"member": "4 atoms", "note": "Its own record lists doubts.", "r²SCAN+rVV10": 1.9, "PBEsol": 2.19, "rev-vdW-DF2": 2.01}, {"member": "5 atoms", "note": "Its own record lists doubts.", "r²SCAN+rVV10": 1.82, "PBEsol": 2.04, "rev-vdW-DF2": 1.92}, {"member": "6 atoms", "note": "A reacted structure lies 0.8 eV lower in r²SCAN+rVV10. Its own record lists doubts.", "r²SCAN+rVV10": 1.8, "PBEsol": 2.02, "rev-vdW-DF2": 1.86}], "agreement": {"margin": 0.04, "all methods": {"on_each_member's_sign": {"agree": 5, "disagree": 0}, "on_each_pair's_order": {"agree": 9, "disagree": 0, "too_close_to_tell": 1}}, "PBEsol against r²SCAN+rVV10": {"on_each_member's_sign": {"agree": 5, "disagree": 0}, "on_each_pair's_order": {"agree": 9, "disagree": 0, "too_close_to_tell": 1}, "mean_difference": 0.306, "mean_absolute_difference_as_percent_of_the_mean_size": 15.7, "mean_absolute_difference_in_changes_between_members_as_percent_of_their_mean_size": 60.4}, "rev-vdW-DF2 against r²SCAN+rVV10": {"on_each_member's_sign": {"agree": 5, "disagree": 0}, "on_each_pair's_order": {"agree": 9, "disagree": 0, "too_close_to_tell": 1}, "mean_difference": 0.134, "mean_absolute_difference_as_percent_of_the_mean_size": 6.9, "mean_absolute_difference_in_changes_between_members_as_percent_of_their_mean_size": 45.5}}}, {"quantity": "heaped less flat, for the whole cluster (positive if flat is lower), in eV", "methods_and_checks": ["Slab DFT in our DFT code, on the lowest flat and heaped clusters that a search with learned potentials and DFT found. Each semilocal method relaxed those, and any hybrid's or VASP's values are single points. A positive binding is a gain. One that breaks or much stretches a bond of the slab counts as reacted, and is used only where no other was found, or where most clusters react. A cluster is heaped if an atom sits on top of others, or stands over 1.2 Å above one and clearly further from the slab, so an upright one counts. Any other is called flat, and can be tilted, puckered or even three-dimensional. Either may be a saddle. This method missed our own marks against measurements. In r²SCAN+rVV10, dimers' binding on metals had a median error of 47% (0.09 eV; always guessing the measured median gives 34%), too strong in 6 of 14, with the right sign in 10 of 11 changes over 0.1 eV. Lone atoms' binding, nearly all on metals, had a median error of 26% (0.53 eV; always guessing the measured median gives 15%), too strong in 21 of 26, with the right sign in 48 of 62 changes over 0.1 eV. Whether the flat cluster of six is the lower gave the observed wetting in 50 of 59 pairs, and wrongly said 'wets' in 9 and 'does not wet' in 0, while guessing that metals alone are wetted gets 50. No nitride, silica or passivated face was among these. The search can miss a form's lowest cluster, and the slab, its mesh or a sheet's cell can be too small. A search of twice the effort from another seed, on 25 random pairs whose surface mostly stays intact, ended over 0.1 eV lower for 8 of 129 structures and as much higher for 1 (by at most 1.2 eV, or 11% of that one's binding against free atoms). It found 6 forms that the first hadn't, and missed 3. With a denser mesh (and a metal one layer thicker) or a wider sheet, the binding per atom of 12 clusters of four against free atoms moved by at most 0.09 eV (2%). Heaped less flat moved by at most 0.11 eV (10% of its mean size), but for one case whose new search missed the lowest heap, by 2.0 eV."], "members": [{"member": "3 atoms", "note": "A reacted structure lies 0.6 eV lower in r²SCAN+rVV10. Its own record lists doubts.", "r²SCAN+rVV10": 0.73, "PBEsol": 0.47, "rev-vdW-DF2": 0.47}, {"member": "4 atoms", "note": "Its own record lists doubts.", "r²SCAN+rVV10": 0.32, "PBEsol": -0.7, "rev-vdW-DF2": -0.57, "HSE06+D3(BJ)": 0.75}, {"member": "5 atoms", "note": "Its own record lists doubts.", "r²SCAN+rVV10": 0.28, "PBEsol": -0.34, "rev-vdW-DF2": -0.07}, {"member": "6 atoms", "note": "A reacted structure lies 0.8 eV lower in r²SCAN+rVV10. Its own record lists doubts.", "r²SCAN+rVV10": -0.43, "PBEsol": -0.63, "rev-vdW-DF2": -0.69, "HSE06+D3(BJ)": -0.27}], "agreement": {"margin": 0.05, "all methods": {"on_each_member's_sign": {"agree": 2, "disagree": 2}, "on_each_pair's_order": {"agree": 4, "disagree": 1, "too_close_to_tell": 1}}, "PBEsol against r²SCAN+rVV10": {"on_each_member's_sign": {"agree": 2, "disagree": 2}, "on_each_pair's_order": {"agree": 4, "disagree": 1, "too_close_to_tell": 1}, "mean_difference": -0.525, "mean_absolute_difference_as_percent_of_the_mean_size": 119.3, "mean_absolute_difference_in_changes_between_members_as_percent_of_their_mean_size": 80.1}, "rev-vdW-DF2 against r²SCAN+rVV10": {"on_each_member's_sign": {"agree": 2, "disagree": 2}, "on_each_pair's_order": {"agree": 5, "disagree": 0, "too_close_to_tell": 1}, "mean_difference": -0.44, "mean_absolute_difference_as_percent_of_the_mean_size": 100.0, "mean_absolute_difference_in_changes_between_members_as_percent_of_their_mean_size": 56.2}, "HSE06+D3(BJ) against r²SCAN+rVV10": {"on_each_member's_sign": {"agree": 2, "disagree": 0}, "on_each_pair's_order": {"agree": 1, "disagree": 0}, "mean_difference": 0.295, "mean_absolute_difference_as_percent_of_the_mean_size": 78.7, "mean_absolute_difference_in_changes_between_members_as_percent_of_their_mean_size": 36.0}}}]}